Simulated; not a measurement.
{"formula": "V12Rh3Si", "space_group": "Pmmm", "property": "Bader charges", "method": {"name": "r²SCAN, with Bader's analysis of the density", "program": "our DFT code", "known_error": "In our tests on over 100 crystals, our DFT code's and VASP's mean charges of an element differed by 0.01 e in the median, and by about 0.3 e at most, in perchlorates, where our DFT code's match a calculation with all the electrons."}, "notes": ["Sites are numbered by element in the order of the structure's list, and are given only where an element's atoms differ by 0.05 e or more.", "A Bader charge is not an oxidation state: in a salt it's usually smaller, and in an alloy it also counts how the atoms share the space.", "Our own script averages the atoms' charges, and gives any maximum of the density on a bond between two like atoms of a non-metal or metalloid to those atoms.", "Electrons between the atoms, as in an electride, count as an atom's unless the density has a maximum there."], "structure": {"cell": {"a": 4.717, "b": 4.732, "c": 9.475}, "sites": [["V", "2i", 0.2509, 0, 0], ["V", "2j", 0.252, 0, 0.5], ["V", "2r", 0, 0.5, 0.1212], ["V", "2r", 0, 0.5, 0.3719], ["V", "4v", 0.5, 0.2503, 0.2553], ["Rh", "1f", 0.5, 0.5, 0], ["Rh", "2q", 0, 0, 0.2475], ["Si", "1h", 0.5, 0.5, 0.5]], "relaxed_in": "r²SCAN", "starting_structure": "a guess, made by putting other elements into another crystal's structure, and relaxing or resizing it with learned potentials"}, "values": {"mean_charges_e": {"V": 0.63, "Rh": -2.01, "Si": -1.5}, "charges_of_unlike_sites_e": {"V1": 0.67, "V2": 0.58, "V3": 0.69, "V4": 0.57, "V5": 0.62, "Rh1": -1.97, "Rh2": -2.03}, "mean_basin_volumes_Å3": {"V": 11.1, "Rh": 20.3, "Si": 18.0}}, "ground_state": {"method": "r²SCAN", "program": "our DFT code", "energy_above_hull_meV_per_atom": 2, "magnetic_order": "none"}, "run_times": {"this_property": ["Our DFT code, r²SCAN single point with Bader charges (16 atoms, 448 k-points): 26 s on 16 vCPUs (AMD EPYC)."]}}